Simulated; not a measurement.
{"subject": "Diffusion of H as an interstitial along the (211) twin boundary of CuAl2 (θ phase)", "series": ["Interstitials diffusing along the (211) twin boundary of CuAl2 (θ phase), in which the moving element changes", "Diffusion of H as an interstitial along grain boundaries of CuAl2 (θ phase), in which the boundary changes"], "method": "Plane-wave PAW r²SCAN, at a cutoff of 510 eV, with no spin–orbit coupling, zero-point energy, tunnelling or entropy. The periodic cell has 144 sites and one defect, 8.4 Å from its images. Its size is fixed, as are the atoms at its second boundary, 14.1 Å away. The perfect crystal's cell has 96 sites, and meshes that are about as dense. A learned potential proposed the defect's forms and the hops between them, some of several atoms at once, within about 4.5 Å of the boundary. An optimiser of ours then relaxed on r²SCAN's forces the forms that might be lowest, and the forms and saddles of the lowest routes, aiming at 0.03 eV/Å, on 5 k-points and with a Gaussian smearing of 0.25 eV. Those runs had no spin. Hops in which atoms pass from site to site in a ring round the cell, or that take an antisite about half its width from the rest of the defect, were left out. Each relaxed hop was traced from end to end, in steps that move no atom by more than about 0.7 Å, so a short one may have no points but its ends and its top. No frequencies were calculated. Each energy is a single point on 27 k-points, with a search for lower electronic states, extrapolated from a smearing of 0.15 eV. There the program solves a few k-points and interpolates to the rest, and the search's trials take a coarser mesh. The other methods are such single points on r²SCAN's deciding structures, on 27 k-points, scaled to their own volume of CuAl2: PBEsol (480 eV, lengths × 1.0011) and RPBE (480 eV, lengths × 1.0199). Lengths, charges and moments are r²SCAN's. A route is a chain of hops that carries H on without end, at least partly along the named direction, and its migration barrier is its highest point over that defect's lowest form. Each migration barrier counts from the lowest state in its own cell, so where the boundary binds the mover it can have a higher one than the crystal and still carry more.", "known_errors": "In random cases without a gap, a second search, twice as hard and on another potential, changed the easiest direction's value by 0.03 eV on average (2% of the mean value), and by over 0.1 eV in 4 of 32, and the other direction's by 0.02 eV on average (1% of the mean value), and by over 0.1 eV in 3 of 32. In tests, mostly of metals' grain boundaries, a new search in a cell of about twice the area changed the easiest direction's value by 0.15 eV on average (8% of the mean value), and by over 0.1 eV in 7 of 12, and the other direction's by 0.13 eV on average (6% of the mean value), and by over 0.1 eV in 3 of 11. One ordered boundary or interface at 0 K isn't a real one, which is more disordered and has many routes.", "lab_check": "Too few measurements could be compared to pass or fail our migration barriers in conducting compounds. The mean error of r²SCAN was 1.56 eV for 3 loosely measured activation energies of guests in films of TiN (205% of their size, with all of ours too high). Such measurements disagree widely, and a film may have open gaps between its grains.", "clean_boundary": {"method": "r²SCAN", "crystal": "θ phase", "disorientation_deg": 68.16, "energy_J_m2": 0.283, "excess_volume_A": -0.0, "work_of_separation_J_m2": 2.2, "roomiest_hole_radius_A": 2.11, "roomiest_hole_radius_in_the_bulk_A": 1.85, "repeat_in_coincidence_cells": 1, "found_by": "A search of 873 trials on interatomic potentials, ranked by the learned PET-MAD, varied the grains' slide, the boundary's number of atoms and its repeat, at the crystal's composition. r²SCAN relaxed the lowest candidates, and this is the lowest of those that ended soundly, or the simplest that ties with it."}, "in_the_perfect_crystal": [{"defect": "H as an interstitial", "searched": {"PET-MAD": {"starts": 31, "forms": 3, "paths": 24}, "r²SCAN": {"forms": 1, "paths": 1}}, "forms": [{"form": "A", "H": {"neighbours_A": {"Al": [1.63, 1.63]}, "next_atom_beyond_those_A": 2.8, "Voronoi_volume_A3": 11.4, "Bader_charge_e": -0.94}, "over_the_lowest_form_eV": {"r²SCAN": 0.0}}], "main_hops": [{"hop": 1, "between_forms": ["A", "A"], "atoms_that_move_A": [["H", 2.4]], "H_at_the_top": {"neighbours_A": {"Al": [1.91, 1.91, 1.91, 1.91]}, "next_atom_beyond_those_A": 2.99, "Voronoi_volume_A3": 10.1, "Bader_charge_e": -1.25}, "top_over_its_two_ends_eV": {"r²SCAN": [0.09, 0.09]}, "top_over_the_lowest_form_eV": {"r²SCAN": 0.09}}], "lowest_route_in_any_direction": {"hops_in_a_repeat": 2, "repeat_A": 4.8, "highest_hop": 1, "migration_barrier_eV": {"r²SCAN": 0.09, "PBEsol": 0.01, "RPBE": 0.12}}}], "at_the_boundary": [{"defect": "H as an interstitial", "searched": {"PET-MAD": {"starts": 224, "forms": 73, "paths": 371}, "r²SCAN": {"forms": 6, "paths": 2, "further_tops_looked_at": 16}}, "forms": [{"form": "A", "H": {"height_A": 0.3, "neighbours_A": {"Al": [1.78, 1.8, 1.93]}, "next_atom_beyond_those_A": 2.79, "Voronoi_volume_A3": 12.0}, "over_the_lowest_form_eV": {"r²SCAN": 0.0}}, {"form": "B", "H": {"height_A": 1.89, "neighbours_A": {"Al": [1.69, 1.69]}, "next_atom_beyond_those_A": 2.44, "Voronoi_volume_A3": 11.5}, "over_the_lowest_form_eV": {"r²SCAN": 0.08}}, {"form": "C", "H": {"height_A": 0.28, "neighbours_A": {"Al": [1.73, 1.8, 1.81]}, "next_atom_beyond_those_A": 2.6, "Voronoi_volume_A3": 10.3}, "over_the_lowest_form_eV": {"r²SCAN": 0.33}}], "main_hops": [{"hop": 1, "between_forms": ["A", "C"], "atoms_that_move_A": [["H", 2.84]], "H_at_the_top": {"height_A": 0.61, "neighbours_A": {"Al": [1.75, 1.8, 1.86]}, "next_atom_beyond_those_A": 2.47, "Voronoi_volume_A3": 10.1}, "top_over_its_two_ends_eV": {"r²SCAN": [0.54, 0.21]}, "top_over_the_lowest_form_eV": {"r²SCAN": 0.54}}, {"hop": 2, "between_forms": ["A", "C"], "atoms_that_move_A": [["H", 2.11]], "H_at_the_top": {"height_A": 0.1, "neighbours_A": {"Al": [1.76, 1.85, 2.06]}, "next_atom_beyond_those_A": 2.38, "Voronoi_volume_A3": 10.6}, "top_over_its_two_ends_eV": {"r²SCAN": [0.58, 0.24]}, "top_over_the_lowest_form_eV": {"r²SCAN": 0.58}}], "lowest_route_along_[01-1]": {"hops_in_a_repeat": 2, "repeat_A": {"[01-1]": 0.84, "normal to [01-1]": 4.8}, "highest_hop": 2, "migration_barrier_eV": {"r²SCAN": 0.58, "PBEsol": 0.45, "RPBE": 0.48}}, "lowest_route_along_the_normal_to_[01-1]": {"hops_in_a_repeat": 2, "repeat_A": {"[01-1]": 0.84, "normal to [01-1]": 4.8}, "highest_hop": 2, "migration_barrier_eV": {"r²SCAN": 0.58, "PBEsol": 0.45, "RPBE": 0.48}}}], "result": {"in the perfect crystal": {"migration_barrier_eV": {"r²SCAN": 0.09, "PBEsol": 0.01, "RPBE": 0.12}}, "along [01-1]": {"migration_barrier_eV": {"r²SCAN": 0.58, "PBEsol": 0.45, "RPBE": 0.48}}, "along the normal to [01-1]": {"migration_barrier_eV": {"r²SCAN": 0.58, "PBEsol": 0.45, "RPBE": 0.48}}, "segregation_energy_eV_negative_if_bound": {"r²SCAN": -0.12, "PBEsol": -0.11, "RPBE": -0.05}, "easiest_top_over_the_lowest_state_in_the_perfect_crystal_eV": {"r²SCAN": 0.46, "PBEsol": 0.35, "RPBE": 0.43}, "easiest_direction_less_the_perfect_crystal_eV": {"r²SCAN": 0.48, "PBEsol": 0.45, "RPBE": 0.36}, "agreement": "The methods agree on the sign. In r²SCAN, PBEsol and RPBE the migration barrier is higher along the boundary. They span 0.12 eV, or 25% of the largest.", "with_the_segregation_energy_counted": {"about": "That difference plus the segregation energy is the change in the activation energy of the flux that this defect carries, while it's dilute and in equilibrium with the perfect crystal. A strongly bound one soon fills its sites, and then gains less. Another defect may carry more.", "easiest_direction_less_the_perfect_crystal_eV": {"r²SCAN": 0.36, "PBEsol": 0.34, "RPBE": 0.31}, "agreement": "The methods agree on the sign. In r²SCAN, PBEsol and RPBE that flux has a higher activation energy along the boundary. They span 0.05 eV, or 14% of the largest."}, "log10_rates": {"about": "The common logarithm of (kT/h) exp(−E/kT), per second, with that migration barrier as E. The prefactor is assumed, and entropies and correlation are left out, so it may be off by a few powers of ten. It's for a defect that is already there.", "at_100_C": {"easiest direction": {"r²SCAN": 5.1, "PBEsol": 6.8, "RPBE": 6.4, "spread": 1.7}, "perfect crystal": {"r²SCAN": 11.7, "PBEsol": 12.8, "RPBE": 11.3, "spread": 1.5}}, "at_400_C": {"easiest direction": {"r²SCAN": 8.8, "PBEsol": 9.8, "RPBE": 9.6, "spread": 1.0}, "perfect crystal": {"r²SCAN": 12.5, "PBEsol": 13.1, "RPBE": 12.2, "spread": 0.9}}}}, "structures": {"of": "H as an interstitial, at the boundary, relaxed in r²SCAN", "cell_A": [[6.8402, -4.8015, 0.0], [1.689, 9.603, 0.0], [0.0, 0.0, 28.1067]], "boundary_at_z_A": 14.05, "symbols": "Cu Al Al Al Al Cu Cu Al Al Al Al Cu Cu Al Al Al Al Cu Cu Al Al Al Al Cu Cu Al Al Al Al Cu Cu Al Al Al Al Cu Cu Al Al Al Al Cu Cu Al Al Al Al Cu Cu Al Al Al Al Cu Cu Al Al Al Al Cu Cu Al Al Al Al Cu Cu Al Al Al Al Cu Cu Al Al Al Al Cu Cu Al Al Al Al Cu Cu Al Al Al Al Cu Cu Al Al Al Al Cu Cu Al Al Al Al Cu Cu Al Al Al Al Cu Cu Al Al Al Al Cu Cu Al Al Al Al Cu Cu Al Al Al Al Cu Cu Al Al Al Al Cu Cu Al Al Al Al Cu Cu Al Al Al Al Cu H", "lowest_form_A": [[1.46, 2.08, 0.71], [5.3, 4.05, 1.02], [6.82, 1.18, 1.32], [2.38, 4.43, 1.5], [3.8, 1.88, 1.7], [7.63, 3.55, 1.82], [1.59, 2.34, 26.37], [5.43, 0.67, 26.75], [0.71, 0.08, 27.03], [3.82, 3.08, 27.09], [7.02, 2.82, 27.39], [3.09, 0.71, 27.65], [2.31, 6.88, 0.71], [6.14, 8.85, 1.02], [7.67, 5.98, 1.32], [3.22, 9.23, 1.5], [4.64, 6.68, 1.7], [8.48, 8.35, 1.82], [2.43, 7.14, 26.37], [6.27, 5.47, 26.75], [1.55, 4.88, 27.03], [4.67, 7.88, 27.09], [7.87, 7.62, 27.39], [3.93, 5.51, 27.65], [5.32, 0.29, 3.06], [1.45, 2.05, 3.26], [3.85, 4.23, 3.68], [6.15, 2.61, 3.71], [8.48, 4.71, 4.01], [3.8, 1.76, 4.24], [2.29, 3.21, 5.4], [5.3, 0.22, 5.61], [7.64, 2.37, 5.93], [2.31, 0.75, 6.06], [4.65, 2.91, 6.34], [8.49, 4.7, 6.56], [6.14, 1.36, 7.72], [2.29, 3.14, 7.95], [3.79, 0.51, 8.3], [6.98, 3.69, 8.34], [0.81, 1.01, 8.7], [4.63, 2.84, 8.89], [3.14, 4.29, 10.08], [6.12, 1.32, 10.25], [0.8, 3.41, 10.54], [3.18, 1.82, 10.76], [5.53, 4.04, 10.97], [0.81, 0.94, 11.27], [6.93, 2.5, 12.29], [3.26, 4.32, 12.57], [7.81, 4.73, 12.96], [4.67, 1.76, 13.05], [1.45, 1.89, 13.43], [5.45, 4.11, 13.61], [7.05, 2.71, 14.76], [3.22, 0.74, 15.1], [1.55, 3.6, 15.56], [6.12, 0.38, 15.51], [4.73, 2.93, 15.76], [0.88, 1.23, 15.9], [3.2, 4.5, 17.11], [7.07, 2.74, 17.32], [4.69, 0.57, 17.73], [2.38, 2.17, 17.81], [0.04, 0.07, 18.08], [4.72, 3.04, 18.3], [6.24, 1.59, 19.47], [3.23, 4.58, 19.67], [0.89, 2.43, 20.01], [6.22, 4.05, 20.12], [3.88, 1.9, 20.42], [0.04, 0.11, 20.63], [2.4, 3.44, 21.8], [6.25, 1.66, 22.02], [4.74, 4.3, 22.36], [1.57, 1.11, 22.41], [7.73, 3.79, 22.76], [3.9, 1.97, 22.97], [5.4, 0.53, 24.17], [2.41, 3.5, 24.33], [7.74, 1.41, 24.61], [5.37, 3.01, 24.82], [3.07, 0.8, 25.09], [7.75, 3.89, 25.31], [6.17, 5.1, 3.06], [2.3, 6.85, 3.26], [4.69, 9.03, 3.68], [7.0, 7.41, 3.71], [9.32, 9.51, 4.0], [4.65, 6.56, 4.24], [3.14, 8.02, 5.4], [6.14, 5.03, 5.61], [8.49, 7.17, 5.93], [3.15, 5.55, 6.05], [5.49, 7.71, 6.35], [9.33, 9.49, 6.56], [6.99, 6.17, 7.73], [3.14, 7.95, 7.96], [4.64, 5.32, 8.28], [7.82, 8.49, 8.35], [1.64, 5.82, 8.69], [5.48, 7.64, 8.9], [3.98, 9.09, 10.11], [7.0, 6.15, 10.26], [1.65, 8.22, 10.54], [4.02, 6.62, 10.73], [6.3, 8.81, 11.03], [1.62, 5.73, 11.25], [7.82, 7.3, 12.33], [3.93, 8.9, 12.69], [8.49, 9.63, 12.84], [5.57, 6.53, 13.02], [2.31, 6.78, 13.34], [6.25, 8.89, 13.6], [7.88, 7.51, 14.78], [4.07, 5.57, 15.08], [2.54, 8.41, 15.39], [6.98, 5.16, 15.55], [5.56, 7.72, 15.76], [1.73, 6.04, 15.87], [4.04, 9.3, 17.13], [7.9, 7.55, 17.34], [5.52, 5.37, 17.74], [3.21, 6.98, 17.77], [0.88, 4.89, 18.08], [5.56, 7.84, 18.31], [7.08, 6.39, 19.47], [4.07, 9.38, 19.68], [1.74, 7.24, 20.0], [7.06, 8.86, 20.12], [4.72, 6.69, 20.42], [0.89, 4.91, 20.63], [3.24, 8.24, 21.8], [7.09, 6.46, 22.02], [5.58, 9.1, 22.36], [2.41, 5.92, 22.41], [8.58, 8.6, 22.76], [4.75, 6.77, 22.96], [6.24, 5.34, 24.17], [3.26, 8.3, 24.33], [8.58, 6.21, 24.61], [6.21, 7.81, 24.82], [3.91, 5.6, 25.09], [8.59, 8.69, 25.31], [2.22, 3.46, 13.75]], "top_of_the_easiest_route_A": [[1.46, 2.08, 0.71], [5.3, 4.05, 1.02], [6.82, 1.18, 1.32], [2.38, 4.43, 1.5], [3.8, 1.88, 1.7], [7.63, 3.55, 1.82], [1.59, 2.34, 26.37], [5.43, 0.67, 26.75], [0.71, 0.08, 27.03], [3.82, 3.08, 27.09], [7.02, 2.82, 27.39], [3.09, 0.71, 27.65], [2.31, 6.88, 0.71], [6.14, 8.85, 1.02], [7.67, 5.98, 1.32], [3.22, 9.23, 1.5], [4.64, 6.68, 1.7], [8.48, 8.35, 1.82], [2.43, 7.14, 26.37], [6.27, 5.47, 26.75], [1.55, 4.88, 27.03], [4.67, 7.88, 27.09], [7.87, 7.62, 27.39], [3.93, 5.51, 27.65], [5.32, 0.29, 3.06], [1.45, 2.04, 3.26], [3.84, 4.21, 3.67], [6.15, 2.6, 3.71], [8.48, 4.7, 4.01], [3.8, 1.74, 4.24], [2.29, 3.19, 5.4], [5.29, 0.2, 5.61], [7.63, 2.34, 5.93], [2.3, 0.73, 6.05], [4.64, 2.88, 6.34], [8.48, 4.67, 6.56], [6.13, 1.33, 7.73], [2.28, 3.11, 7.94], [3.78, 0.47, 8.28], [6.96, 3.66, 8.35], [0.79, 0.98, 8.69], [4.62, 2.8, 8.89], [3.13, 4.25, 10.07], [6.12, 1.27, 10.26], [0.8, 3.36, 10.55], [3.14, 1.76, 10.72], [5.48, 3.98, 11.0], [0.77, 0.89, 11.24], [6.94, 2.43, 12.32], [3.14, 4.07, 12.58], [7.81, 4.69, 12.95], [4.67, 1.72, 13.01], [1.47, 1.96, 13.34], [5.45, 4.08, 13.59], [7.11, 2.76, 14.77], [3.23, 0.78, 15.07], [1.68, 3.64, 15.48], [6.18, 0.42, 15.52], [4.76, 2.94, 15.77], [0.91, 1.28, 15.9], [3.24, 4.55, 17.14], [7.09, 2.8, 17.34], [4.72, 0.61, 17.72], [2.41, 2.22, 17.79], [0.07, 0.12, 18.08], [4.75, 3.08, 18.31], [6.26, 1.62, 19.48], [3.26, 4.61, 19.69], [0.91, 2.47, 20.0], [6.25, 4.09, 20.12], [3.9, 1.93, 20.42], [0.07, 0.15, 20.63], [2.41, 3.47, 21.8], [6.26, 1.69, 22.03], [4.76, 4.32, 22.36], [1.58, 1.14, 22.42], [7.75, 3.82, 22.76], [3.92, 1.99, 22.97], [5.4, 0.55, 24.17], [2.42, 3.51, 24.33], [7.74, 1.42, 24.61], [5.37, 3.02, 24.82], [3.07, 0.81, 25.09], [7.75, 3.9, 25.31], [6.17, 5.09, 3.06], [2.3, 6.84, 3.26], [4.69, 9.02, 3.68], [7.0, 7.4, 3.71], [9.32, 9.5, 4.01], [4.64, 6.54, 4.24], [3.13, 7.99, 5.4], [6.13, 5.0, 5.61], [8.48, 7.14, 5.93], [3.14, 5.53, 6.05], [5.49, 7.68, 6.35], [9.32, 9.47, 6.56], [6.98, 6.14, 7.72], [3.12, 7.91, 7.95], [4.63, 5.28, 8.28], [7.81, 8.46, 8.35], [1.64, 5.78, 8.7], [5.47, 7.61, 8.89], [3.96, 9.04, 10.09], [6.96, 6.09, 10.25], [1.63, 8.16, 10.54], [3.99, 6.57, 10.73], [6.3, 8.78, 11.02], [1.63, 5.68, 11.26], [7.75, 7.22, 12.32], [3.94, 8.96, 12.68], [8.56, 9.51, 12.89], [5.5, 6.51, 13.02], [2.38, 6.81, 13.31], [6.25, 8.89, 13.59], [7.96, 7.6, 14.76], [4.09, 5.55, 15.09], [2.58, 8.46, 15.36], [7.03, 5.22, 15.53], [5.61, 7.75, 15.76], [1.77, 6.13, 15.96], [4.08, 9.34, 17.12], [7.94, 7.6, 17.33], [5.56, 5.41, 17.73], [3.25, 7.04, 17.8], [0.92, 4.93, 18.09], [5.6, 7.89, 18.3], [7.11, 6.43, 19.47], [4.09, 9.41, 19.68], [1.75, 7.28, 20.01], [7.09, 8.9, 20.12], [4.75, 6.74, 20.42], [0.91, 4.95, 20.63], [3.26, 8.27, 21.8], [7.11, 6.49, 22.03], [5.6, 9.13, 22.36], [2.42, 5.95, 22.42], [8.59, 8.62, 22.76], [4.76, 6.79, 22.96], [6.25, 5.35, 24.17], [3.26, 8.31, 24.33], [8.59, 6.22, 24.61], [6.22, 7.82, 24.82], [3.92, 5.61, 25.09], [8.6, 8.7, 25.31], [2.54, 4.59, 14.15]]}, "run_times": ["search for forms and paths on the learned potential PET-MAD (145 atoms): 2,939 s on 16 vCPUs (AMD EPYC).", "r²SCAN relaxations of forms, paths and saddles in the DFT code, 13 runs (97 to 145 atoms): 174 to 2,126 s each on 8 vCPUs (AMD EPYC, Intel Xeon).", "search for forms and paths on the learned potential PET-MAD, 9 runs (97 to 145 atoms): 3 to 245 s each on 8 vCPUs (AMD EPYC, Intel Xeon).", "r²SCAN single point, with a search for lower electronic states, in the DFT code, 6 runs (144 to 145 atoms): 34 to 42 s each on one H100.", "PBEsol stresses of the perfect crystal, for its lattice, in the DFT code (6 atoms): 51 s on 16 vCPUs (AMD EPYC).", "PBEsol single point, with a search for lower electronic states, in the DFT code, 4 runs (144 to 145 atoms): 19 to 25 s each on one H100.", "RPBE stresses of the perfect crystal, for its lattice, in the DFT code (6 atoms): 49 s on 16 vCPUs (AMD EPYC).", "RPBE single point, with a search for lower electronic states, in the DFT code, 4 runs (144 to 145 atoms): 20 to 22 s each on one H100.", "r²SCAN single point, with a search for lower electronic states, in the DFT code, 3 runs (96 to 97 atoms): 347 to 665 s each on 8 vCPUs (AMD EPYC).", "PBEsol single point, with a search for lower electronic states, in the DFT code, 3 runs (96 to 97 atoms): 184 to 675 s each on 8 vCPUs (AMD EPYC, Intel Xeon).", "RPBE single point, with a search for lower electronic states, in the DFT code, 3 runs (96 to 97 atoms): 164 to 230 s each on 8 vCPUs (AMD EPYC)."]}